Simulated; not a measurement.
{"material": "Cmc2₁ Ca₃Ti₂O₇(110) on Pnma YScO₃(110)", "family": "junctions of semiconductors and insulators", "design": {"substrate": "YScO3", "film": "Ca3Ti2O7", "fit": 1}, "method": "One abrupt interface between two stoichiometric slabs in vacuum, at 0 K, with the film strained to the substrate. Indices are on the axes of each space group's standard setting. Each crystal was relaxed beforehand in r²SCAN+rVV10 in VASP. The learned potential PET-MAD ranked its faces and endings, and with D3 chose the arrangement, and but for magnetic metals and some other magnets set the film's thinning and inner displacements and each slab's far face, which DFT holds as they are. r²SCAN+rVV10 in our DFT code (PAW, 480 eV, dipole correction) relaxed up to 6 Å on each side of the interface, and the same atoms of each slab alone, for up to three pairs of endings. The values are those of the pair with the highest work of separation less the cost of its two cuts, which is the potential's less what the bare slabs gain in DFT. Band edges are those of the unstrained bulk crystals in HSE06, plus any spin–orbit shift from r²SCAN in VASP, lined up by the atoms' potentials in each slab's middle, and followed to the interface along any field there.", "check_against_measurements": {"summary": "The valence offsets were compared with published measurements on 103 pairs, whatever face was measured, and the conduction offsets on 40, many of them derived from measured gaps. They were 0.91 and 0.93 eV off (root mean square). Half of the valence offsets were within 0.38 eV, but 19 missed by over 1 eV, and the worst by 3.9 eV. Sorted afterwards, those with a face that is said to be made neutral by a partly filled plane, or with a warning of a field, did no better than predicting no change, and those with a gap of over 6 eV were about 1.2 eV off. The work and the dipole are unchecked. About a fifth of the library was added after this comparison: most of its magnets, ordered alloys and semimetals, every crystal of over 24 atoms, and those with Pr, Nd or a noble gas.", "properties": {"valence offset": {"bar": "missed, with a mean error in a change of 0.92 eV, against a bar of 0.35 and 1.76 for predicting no change", "least_change_taken_as_resolved": "0.95 eV"}, "conduction offset": {"bar": "missed, with a mean error in a change of 0.70 eV, against a bar of 0.35 and 1.42 for predicting no change", "least_change_taken_as_resolved": "0.95 eV"}}}, "known_limit": "Our DFT code often warns that a k-mesh, which is shifted off Γ, lacks the crystal's symmetry. For 107 bulk crystals with that warning, the HSE06 gaps were within 0.1 eV of VASP's. Its effect on the slabs is untested.", "warnings": ["Nothing tests how far the two crystals would react in time, or whether this interface could be grown. Other faces, endings or oxygen contents can give very different values."], "caution": "Some of these results are doubtful; see the notes after them.", "substrate": {"formula": "YScO3", "space_group": "Pnma", "lattice_lengths_A": [5.715, 7.888, 5.417], "face": "(110)", "cells_in_the_ending": 1, "outer_planes_before_relaxing": "O₂, YO at 0.7 Å, Sc₂ at 1.4 Å, YO at 2.1 Å (the cut goes through a plane of YO₃, and leaves it partly filled, with O₂)", "on_the_relaxed_bare_face": "each element's outermost atom lies at a depth of 0.0 Å for O, 0.5 Å for Y and 1.2 Å for Sc", "hse06_gap_eV": 6.3, "r2scan_rvv10_gap_without_spin_orbit_coupling_eV": 5.03, "spin_orbit_coupling_included": true, "bare_ionisation_energy_eV": 7.58, "bare_electron_affinity_eV": 1.27}, "film": {"formula": "Ca3Ti2O7", "space_group": "Cmc2_1", "lattice_lengths_A": [19.41, 5.4, 5.436], "face": "(110)", "cells_in_the_ending": 1, "outer_planes_before_relaxing": "O, CaO at 0.9 Å, TiO₂ at 1.2 Å, Ca at 1.7 Å (the cut goes through a plane of CaO₂, and leaves it partly filled, with O)", "on_the_relaxed_bare_face": "each element's outermost atom lies at a depth of 0.0 Å for O, 0.5 Å for Ca and 0.9 Å for Ti", "note": "The lattice lengths are the unstrained crystal's, and the bare levels the strained film's.", "hse06_gap_eV": 4.03, "r2scan_rvv10_gap_without_spin_orbit_coupling_eV": 2.87, "spin_orbit_coupling_included": false, "bare_ionisation_energy_eV": 6.92, "bare_electron_affinity_eV": 2.89}, "fit": "1 cell of Ca₃Ti₂O₇(110) on 1 of YScO₃(110), with [001] along [001], in 52.8 Å² and 176 atoms; the film is strained by −0.4% and −3.3% in the plane and +1.8% along its normal", "values": {"valence_offset_eV": -0.31, "conduction_offset_eV": -2.58, "work_of_separation_J_per_m2": 2.22, "shortest_distance_across_A": 1.89, "interface_dipole_eV": -0.96, "alignment": "staggered (type II), with the lower conduction edge in Ca₃Ti₂O₇ and the higher valence edge in YScO₃"}, "standard_errors": {}, "definitions": {"valence_offset_eV": "The film's valence edge less the substrate's.", "conduction_offset_eV": "The film's conduction edge less the substrate's.", "work_of_separation_J_per_m2": "The energy to part the interface into two relaxed slabs, with the film still strained.", "shortest_distance_across_A": "The shortest distance between an atom of the substrate and one of the film.", "interface_dipole_eV": "How far joining raises the film's levels against the substrate's, from where a common vacuum level puts them."}, "search": ["the learned potential PET-MAD, with D3's dispersion, relaxed 64 placings of 2 pairs of endings, and has a work of separation of 2.38 J/m² for this one", "YScO₃ ends, before relaxing and in one cell of its face, in O₂, YO at 0.7 Å, Sc₂ at 1.4 Å, YO at 2.1 Å (the cut goes through a plane of YO₃, and leaves it partly filled, with O₂)", "Ca₃Ti₂O₇ ends, before relaxing and in one cell of its face, in O, CaO at 0.9 Å, TiO₂ at 1.2 Å, Ca at 1.7 Å (the cut goes through a plane of CaO₂, and leaves it partly filled, with O)"], "other_endings": ["in the same DFT with YScO₃ ending in Y, O₂ at 0.5 Å, O at 0.9 Å, Sc₂ at 1.5 Å (the cut goes through a plane of YO₃, and leaves it partly filled, with O₂), which ranks 0.66 J/m² behind: valence offset −0.47 eV, conduction offset −2.74 eV, dipole +0.59 eV and work of separation 1.45 J/m², with a bare ionisation energy of 5.86 eV for YScO₃ and O–Sc nearest across (its joined cell's furthest atom, of Y, moved 0.77 Å)"], "bonding": "shortest distance across 1.89 Å (Ti–O, the film's atom first); contacts within 1.17 times their covalent radii and 0.7 Å of both atoms' shortest: Ti–O 1.9 per nm² at 1.89 Å, O–Sc 5.7 per nm² at 2.11–2.33 Å, O–Y 5.7 per nm² at 2.16–2.66 Å, Ca–O 5.7 per nm² at 2.24–2.47 Å", "structure": {"cell_A": [[5.417, 0.0, 0.0], [0.0, 9.741, 0.0], [0.0, 0.0, 53.76]], "symbols": "O O Y O Sc Sc O Y O O O O Y O Sc Sc O Y O O O O Y O Sc Sc O Y O O O O Y O Sc Sc O Y O O O O Y O Sc Sc O Y O O O O Y O Sc Sc O Y O O O O Y O Sc Sc O Y O O O O Y O Sc Sc O Y O O O Ca O Ti O O Ca Ti O Ca O O O O Ca O Ti Ca O O Ti O O Ca Ca O O Ti O O Ca Ti O Ca O O O O Ca O Ti Ca O O Ti O O Ca Ca O O Ti O O Ca Ti O Ca O O O O Ca O Ti Ca O O Ti O O Ca Ca O O Ti O O Ca Ti O Ca O O O O Ca O Ti Ca O O Ti O Ca O", "substrate_atoms": 80, "positions_from_the_learned_potential_A": [[0.7, 5.64, 6.76], [3.44, 7.28, 7.29], [2.66, 5.24, 7.32], [3.9, 3.23, 7.47], [2.57, 2.07, 8.29], [5.25, 6.8, 8.01], [1.34, 0.5, 8.51], [2.68, 8.5, 8.99], [1.79, 3.79, 8.98], [4.27, 5.47, 9.24], [1.55, 6.61, 9.34], [4.78, 8.32, 9.5], [5.09, 3.46, 9.4], [3.81, 1.44, 9.71], [0.12, 0.33, 10.27], [2.6, 5.18, 10.44], [1.7, 8.98, 11.0], [0.08, 7.03, 11.24], [0.75, 2.13, 11.16], [3.72, 3.71, 11.45], [1.01, 5.01, 11.68], [3.38, 6.6, 11.78], [2.85, 1.66, 11.82], [4.4, 9.49, 12.07], [2.71, 8.38, 12.68], [0.0, 3.51, 12.68], [1.03, 7.31, 13.26], [2.61, 5.32, 13.54], [2.01, 0.43, 13.57], [4.39, 2.05, 13.79], [1.68, 3.3, 13.88], [4.71, 4.92, 14.1], [5.31, 0.02, 14.13], [3.73, 7.78, 14.41], [0.0, 6.71, 14.99], [2.71, 1.84, 14.99], [1.68, 5.63, 15.57], [0.1, 3.65, 15.85], [0.7, 8.49, 15.88], [3.73, 0.37, 16.1], [1.03, 1.62, 16.19], [3.41, 3.24, 16.41], [2.81, 8.09, 16.44], [4.39, 6.11, 16.72], [2.71, 5.03, 17.3], [0.0, 0.16, 17.3], [1.03, 3.95, 17.88], [2.61, 1.97, 18.17], [2.01, 6.82, 18.2], [4.39, 8.44, 18.41], [1.68, 9.68, 18.51], [4.71, 1.56, 18.72], [5.31, 6.41, 18.76], [3.73, 4.43, 19.04], [0.0, 3.35, 19.62], [2.71, 8.22, 19.62], [1.68, 2.28, 20.2], [0.09, 0.33, 20.48], [0.71, 5.14, 20.52], [3.79, 6.75, 20.64], [1.04, 8.04, 20.84], [3.38, 9.64, 21.01], [2.83, 4.76, 21.07], [4.42, 2.74, 21.37], [2.75, 1.66, 21.96], [5.42, 6.58, 21.87], [0.89, 0.67, 22.52], [2.52, 8.44, 22.84], [2.17, 3.48, 22.8], [4.46, 5.15, 23.06], [1.76, 6.31, 23.08], [4.61, 7.92, 23.34], [0.1, 3.19, 23.39], [3.43, 0.72, 23.67], [5.22, 0.0, 24.16], [2.83, 4.8, 24.28], [1.39, 8.57, 24.82], [0.24, 6.56, 24.84], [1.05, 4.51, 25.08], [3.74, 5.96, 26.07], [3.75, 0.49, 47.0], [4.86, 2.34, 46.5], [1.69, 2.35, 46.55], [2.21, 0.65, 46.1], [3.69, 6.68, 45.95], [1.57, 8.55, 46.14], [4.77, 8.72, 45.63], [2.19, 7.07, 45.08], [0.32, 0.92, 44.8], [4.81, 5.46, 44.43], [3.0, 0.93, 44.45], [4.4, 3.27, 44.52], [1.71, 5.36, 44.42], [0.36, 7.6, 43.88], [2.02, 3.1, 44.22], [3.02, 7.8, 43.62], [4.64, 1.62, 43.47], [1.69, 9.58, 42.89], [4.66, 9.71, 42.47], [0.67, 2.29, 42.42], [4.65, 7.78, 42.39], [4.39, 5.87, 42.27], [3.36, 2.33, 42.05], [2.04, 6.18, 42.08], [4.77, 3.98, 41.2], [0.67, 7.84, 41.18], [1.74, 4.27, 40.94], [1.89, 2.38, 40.82], [3.38, 7.94, 40.84], [1.92, 0.45, 40.7], [4.39, 0.56, 40.25], [1.89, 8.49, 39.75], [0.32, 2.38, 39.56], [4.75, 6.95, 39.24], [3.02, 2.46, 39.23], [4.45, 4.76, 39.04], [1.74, 6.82, 38.88], [0.32, 9.11, 38.69], [2.04, 4.63, 38.68], [3.03, 9.19, 38.36], [4.59, 3.08, 38.17], [1.68, 1.27, 37.67], [4.63, 1.38, 37.22], [0.68, 3.64, 37.08], [4.6, 9.2, 37.1], [4.44, 7.31, 36.98], [3.38, 3.74, 36.74], [2.06, 7.6, 36.72], [4.77, 5.38, 35.9], [0.67, 9.24, 35.89], [1.74, 5.67, 35.65], [1.89, 3.78, 35.53], [3.38, 9.34, 35.54], [1.92, 1.85, 35.4], [4.39, 1.96, 34.96], [1.89, 0.15, 34.46], [0.32, 3.78, 34.27], [4.75, 8.35, 33.94], [3.02, 3.86, 33.94], [4.45, 6.16, 33.74], [1.74, 8.22, 33.58], [0.32, 0.77, 33.39], [2.04, 6.02, 33.38], [3.03, 0.85, 33.06], [4.59, 4.48, 32.87], [1.68, 2.67, 32.37], [4.63, 2.78, 31.92], [0.68, 5.03, 31.79], [4.6, 0.86, 31.8], [4.44, 8.7, 31.68], [3.36, 5.14, 31.48], [2.02, 9.04, 31.45], [4.77, 6.77, 30.7], [0.61, 0.94, 30.5], [1.71, 7.1, 30.37], [1.89, 5.18, 30.24], [3.34, 0.95, 30.24], [1.95, 3.26, 30.1], [4.46, 3.35, 29.7], [1.98, 1.6, 29.08], [0.28, 5.15, 29.06], [4.79, 0.09, 28.61], [3.09, 5.3, 28.72], [4.38, 7.66, 28.55], [1.69, 0.01, 28.14], [0.45, 2.44, 27.89], [2.1, 7.59, 28.2], [3.22, 2.27, 27.84], [4.64, 6.08, 27.72], [1.91, 4.19, 27.14], [3.75, 3.24, 25.34], [0.82, 6.42, 26.92], [4.78, 2.14, 26.38], [4.45, 0.33, 26.33], [2.28, 0.59, 25.88], [0.61, 1.8, 25.05]], "relaxed_positions_A": [[0.7, 5.64, 6.76], [3.44, 7.28, 7.29], [2.66, 5.24, 7.32], [3.9, 3.23, 7.47], [2.57, 2.07, 8.29], [5.25, 6.8, 8.01], [1.34, 0.5, 8.51], [2.68, 8.5, 8.99], [1.79, 3.79, 8.98], [4.27, 5.47, 9.24], [1.55, 6.61, 9.34], [4.78, 8.32, 9.5], [5.09, 3.46, 9.4], [3.81, 1.44, 9.71], [0.12, 0.33, 10.27], [2.6, 5.18, 10.44], [1.7, 8.98, 11.0], [0.08, 7.03, 11.24], [0.75, 2.13, 11.16], [3.72, 3.71, 11.45], [1.01, 5.01, 11.68], [3.38, 6.6, 11.78], [2.85, 1.66, 11.82], [4.4, 9.49, 12.07], [2.71, 8.38, 12.68], [0.0, 3.51, 12.68], [1.03, 7.31, 13.26], [2.61, 5.32, 13.54], [2.01, 0.43, 13.57], [4.39, 2.05, 13.79], [1.68, 3.3, 13.88], [4.71, 4.92, 14.1], [5.31, 0.02, 14.13], [3.73, 7.78, 14.41], [0.0, 6.71, 14.99], [2.71, 1.84, 14.99], [1.68, 5.63, 15.57], [0.1, 3.65, 15.85], [0.7, 8.49, 15.88], [3.73, 0.37, 16.1], [1.03, 1.62, 16.19], [3.41, 3.24, 16.41], [2.81, 8.09, 16.44], [4.39, 6.11, 16.72], [2.71, 5.03, 17.3], [0.0, 0.16, 17.3], [1.03, 3.95, 17.88], [2.61, 1.97, 18.17], [2.01, 6.82, 18.2], [4.39, 8.44, 18.41], [1.68, 9.68, 18.51], [4.71, 1.56, 18.72], [5.31, 6.41, 18.76], [3.73, 4.43, 19.04], [0.0, 3.35, 19.62], [2.71, 8.22, 19.62], [1.68, 2.28, 20.21], [0.09, 0.33, 20.47], [0.71, 5.14, 20.52], [3.79, 6.75, 20.65], [1.04, 8.04, 20.85], [3.39, 9.63, 21.01], [2.83, 4.75, 21.06], [4.42, 2.74, 21.37], [2.75, 1.66, 21.96], [5.42, 6.58, 21.87], [0.89, 0.68, 22.53], [2.52, 8.44, 22.84], [2.17, 3.48, 22.8], [4.47, 5.15, 23.07], [1.76, 6.31, 23.09], [4.6, 7.91, 23.35], [0.1, 3.18, 23.39], [3.42, 0.72, 23.68], [5.22, -0.0, 24.16], [2.83, 4.79, 24.27], [1.38, 8.56, 24.83], [0.24, 6.55, 24.85], [1.04, 4.5, 25.08], [3.72, 5.95, 26.08], [3.75, 0.49, 47.02], [4.85, 2.34, 46.52], [1.69, 2.34, 46.57], [2.21, 0.65, 46.12], [3.69, 6.67, 45.97], [1.57, 8.55, 46.15], [4.77, 8.71, 45.64], [2.19, 7.07, 45.1], [0.32, 0.91, 44.81], [4.81, 5.45, 44.45], [3.0, 0.93, 44.47], [4.4, 3.26, 44.53], [1.71, 5.36, 44.44], [0.36, 7.59, 43.89], [2.02, 3.1, 44.23], [3.02, 7.8, 43.63], [4.63, 1.62, 43.48], [1.68, 9.57, 42.91], [4.66, 9.71, 42.49], [0.66, 2.29, 42.44], [4.64, 7.78, 42.41], [4.39, 5.86, 42.28], [3.36, 2.33, 42.07], [2.04, 6.18, 42.09], [4.76, 3.97, 41.21], [0.67, 7.84, 41.2], [1.74, 4.27, 40.96], [1.89, 2.37, 40.84], [3.38, 7.94, 40.85], [1.92, 0.45, 40.71], [4.38, 0.56, 40.26], [1.89, 8.49, 39.77], [0.32, 2.38, 39.57], [4.75, 6.95, 39.25], [3.02, 2.46, 39.25], [4.45, 4.76, 39.05], [1.74, 6.81, 38.89], [0.32, 9.11, 38.7], [2.04, 4.62, 38.69], [3.03, 9.19, 38.37], [4.59, 3.08, 38.18], [1.68, 1.27, 37.68], [4.63, 1.38, 37.23], [0.68, 3.63, 37.1], [4.6, 9.2, 37.11], [4.44, 7.3, 36.99], [3.38, 3.73, 36.75], [2.06, 7.6, 36.73], [4.76, 5.37, 35.92], [0.67, 9.23, 35.9], [1.74, 5.67, 35.66], [1.89, 3.77, 35.54], [3.38, 9.34, 35.55], [1.92, 1.85, 35.42], [4.38, 1.96, 34.97], [1.89, 0.15, 34.47], [0.32, 3.78, 34.28], [4.75, 8.35, 33.96], [3.02, 3.86, 33.95], [4.45, 6.15, 33.76], [1.74, 8.21, 33.59], [0.32, 0.77, 33.4], [2.04, 6.02, 33.4], [3.03, 0.85, 33.08], [4.59, 4.48, 32.88], [1.68, 2.67, 32.38], [4.63, 2.78, 31.94], [0.68, 5.03, 31.8], [4.6, 0.85, 31.82], [4.44, 8.7, 31.7], [3.36, 5.13, 31.5], [2.02, 9.04, 31.45], [4.76, 6.76, 30.7], [0.61, 0.94, 30.52], [1.72, 7.11, 30.38], [1.89, 5.18, 30.25], [3.34, 0.95, 30.26], [1.94, 3.26, 30.11], [4.47, 3.35, 29.71], [1.98, 1.6, 29.09], [0.28, 5.15, 29.08], [4.79, 0.1, 28.61], [3.1, 5.3, 28.74], [4.38, 7.67, 28.56], [1.7, -0.0, 28.16], [0.46, 2.44, 27.9], [2.1, 7.58, 28.19], [3.24, 2.27, 27.86], [4.64, 6.08, 27.73], [1.93, 4.18, 27.14], [3.73, 3.22, 25.35], [0.83, 6.39, 26.92], [4.79, 2.14, 26.39], [4.45, 0.33, 26.33], [2.29, 0.59, 25.87], [0.61, 1.8, 25.05]], "largest_force_eV_per_A": 0.05}, "notes_on_the_results": {"warnings": ["YScO₃'s bare levels, and so the dipole, are those of its partly filled plane, and may be far from a real surface's. So may the line-up, where the crystals hardly bond.", "Ca₃Ti₂O₇'s bare levels, and so the dipole, are those of its partly filled plane, and may be far from a real surface's. So may the line-up, where the crystals hardly bond.", "The joined cell has rearranged, moving an atom of O in Ca₃Ti₂O₇ by 1.8 Å, and another search could end elsewhere.", "The crystals have begun to react or mix, and the values include that. These atoms have lost at least half of their shortest bonds to their own crystal, and are bonded to the other: 1 O of Ca₃Ti₂O₇ (from Ti to Sc)."]}, "run_times": ["structure search with the learned potential PET-MAD and D3 (176 atoms): 669 s on 16 vCPUs (AMD EPYC).", "r²SCAN+rVV10 potentials and edges of a bulk crystal in our DFT code, 2 runs (20 to 24 atoms): 9 to 13 s each on 16 vCPUs (AMD EPYC).", "HSE06 band edges of a bulk crystal in our DFT code, 2 runs (20 to 24 atoms): 14 to 19 s each on 60 vCPUs (AMD EPYC).", "r²SCAN+rVV10 relaxation of a slab in our DFT code, 5 runs (80 to 176 atoms): 53 to 1,326 s each on 16 vCPUs (AMD EPYC, Intel Xeon).", "r²SCAN+rVV10 single point of a slab in our DFT code, 5 runs (80 to 176 atoms): 24 to 193 s each on 16 vCPUs (AMD EPYC, Intel Xeon)."]}